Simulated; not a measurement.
{"series": "Thermal ALD on RuAl(110) with Al(CH3)2Cl and then H2", "what_changes": "the metal's precursor", "about": "These values are gathered from the members' own records, and the series may have further members that aren't given here. A pair of members is compared in the methods that have both. The methods disagree on it if two put it in opposite orders, each by more than any stated margin, and it's otherwise too close to tell if one is within that margin. Signs are counted likewise. A percentage is null where the mean size is within the margin. Agreement between methods doesn't show that they're right.", "quantities": [{"quantity": "the lowest temperature at which the film grows, limited or not, in K", "methods_and_checks": ["Our own mean-field simulations of thermal ALD on one face of the film, every 25 °C from 50 to 650 °C, with rate constants from plane-wave DFT: rev-vdW-DF2's structures and vibrations, and each functional's single points. Doses are 10 Pa of the precursor for 2 s and 100 Pa of each co-reactant for 10 s. optB88-vdW is close kin to rev-vdW-DF2, and RPBE has no dispersion, which can give a molecule a false barrier to landing. The model has only the film's own surface and buries free carbon only where a quantity says so, so it can miss the decomposition that ends a real window. It assumes that by-products never return, so that an uphill cycle can run, that a dose of Si or B limits itself, and that just one layer of a compound film can react in a cycle, and mixes freely. It also assumes that H and a co-reactant's own species don't crowd the precursor's, though in DFT's layers they do. Many windows rest on that, so a note gives rev-vdW-DF2's value with shared crowding where it differs. Each cycle has its own list of steps, whose choice can change a carbon-bearing precursor's growth hundreds of times, and decide whether there is any. A full layer can jam, since a step's products need their whole size in it, which can give a false lack of growth. Growth can be very sensitive to those sizes: making one residue 7% smaller cut one cycle's a hundredfold, and giving fragments that differ only in H their own sizes, in place of one, moved some onsets by over 200 K, in several functionals alike. Growth counts as the film's where it's near its composition, the precursor doesn't go on depositing with its residues, and no one foreign solid stays favoured, with over one atom a nm² of its foreign elements on the face, through all the doses (in unlimited growth, the precursor's) of the last cycle, or of most of the last ones where they swing. One usually is after some dose, so a real film may be impure. Growth doesn't count as self-limited where a longer dose of the precursor, or of a co-reactant with Al or Zn, was found to raise the deposit steeply, to several layers. All four functionals put every checked deposition from a halide, a carbonyl or RuO4 too far uphill, by about half of its enthalpy's mean size, so a lack of growth, or etching, may be false even where they agree. This model missed our pass mark against published processes (70% of each outcome right, and temperatures within 50 K, better than guessing their median and 75% in order). So did an earlier version, whose cases guided its changes. It ran at its own doses, on flat faces, and is fitted to no case, but wasn't built blind to any. Growth counted, self-limited or not, at any temperature that the paper tried, unless one foreign solid stayed favoured. The figures are rev-vdW-DF2's. Its new cases are too few for a pass. Of 6 processes that grew the metal, it grew it in 3, but all of those are just old cases with one more dose. In 6 that grew an oxide or a nitride, it grew no metal, but nothing else either. For 7 precursors, its temperatures of decomposition were a mean 219 K from the published ones (42% of the absolute temperature; +162 K with its sign), or 120 K (23%; +40 K) if their carbon can become graphite, against 85 K for guessing their median. Many of the published ones are only upper bounds, and one is disputed. On the old cases, which are no test of the changes, it grew the metal in 19 of the 24 that did (RPBE in 4, and rev-vdW-DF2 in 2 if every adsorbate crowds every other), and wrongly in 3 of the 11 that didn't. It was off by 78 K (16%; +58 K) in 18 lowest reported temperatures of growth, against 47 K for guessing, and by 267 K (50%; +255 K) in 8 of decomposition, or 126 K (24%; +37 K) with graphite, against 86 K. Temperatures outside 50 to 650 °C count as those ends, and without graphite 9 of the 15 precursors didn't decompose below 650 °C. Most of the processes that grew the metal burn the ligands of Ru, Rh or Ir, and none confirms the model's growth from a chloride, or of a silicide or an aluminide. The model also missed our pass mark on published processes for Co, Cu, Ni, Pt, W and four nitrides, with no silicide or aluminide among them. They were listed beforehand, but the model was then changed after runs on closely related cycles, and a few weren't calculated. In rev-vdW-DF2 it grew the metal in 13 of 15 that did (7 if every adsorbate crowds every other, and 4 in RPBE), though two of those were only a Cu precursor's own decomposition. The count stayed at 13 until more of nitrogen's steps were added, which made it 14, but that came after these results had been seen, so the gain is no test. It grew the metal in just 2 of 12 more that had been set aside as poorer tests. It grew a conducting nitride in 2 of 10 that did, and only from 450 °C. Of 28 that gave an oxide, another nitride or nothing, it wrongly grew the conductor in 11 (4 with that crowding), and nothing in 14. With O₂ or O₃ as the only co-reactant, all 12 processes of Co, Cu, Ni and W really gave oxides, but it gave the metal in 7. It was off by a mean 122 K (23% of the absolute temperature; +89 K with its sign) in 11 lowest reported temperatures of growth, most of all on the nitrides, against 79 K for guessing their median. In 11 temperatures of decomposition, many only bounds and none on Cu or Ni, it was off by 264 K (51%; +264 K), or 135 K (26%; +84 K) with graphite, against 66 K. Those figures count as 650 °C the 2 that didn't grow below that, and the 7 that didn't decompose (1 with graphite)."], "members": [{"member": "Ru(C6H6)(chd)", "note": "None up to 923 K in rev-vdW-DF2, r²SCAN+rVV10, optB88-vdW and RPBE. The precursor's carbon has no sink in the model's main runs, so any that stays shuts the face, and limits the growth by assumption. A lack of deposition by the precursor alone, or a window's upper end, is therefore no sign that it's stable. In the other limit, if its carbon can also become graphite with no barrier, which may be too easy, the precursor alone first goes on depositing at 250 °C in rev-vdW-DF2. Only bare C atoms and chains become graphite, so any other fragments can jam the face, and delay that by over 100 K. At 325 °C in optB88-vdW, where no growth is given, Ru starts to deposit within 200 more cycles, though perhaps not as the pure film. A functional was run so long at one temperature at most, so growth may start late at others too. At 350 °C in optB88-vdW the cycles don't settle, but swing, and their mean is given. Such swings need the model's uniform layer, and may not be real."}, {"member": "Ru(CO)5", "note": "None up to 923 K in rev-vdW-DF2, r²SCAN+rVV10, optB88-vdW and RPBE. How much of it would form wasn't calculated. Any metal from the precursor by itself grows at this compound face's rates, though it would soon cover the face, so such growth may be false. The precursor's carbon has no sink in the model's main runs, so any that stays shuts the face, and limits the growth by assumption. A lack of deposition by the precursor alone, or a window's upper end, is therefore no sign that it's stable. In the other limit, if its carbon can also become graphite with no barrier, which may be too easy, the precursor alone first goes on depositing at 125 °C in rev-vdW-DF2. Only bare C atoms and chains become graphite, so any other fragments can jam the face, and delay that by over 100 K. At 225 and 275 °C in RPBE the cycles don't settle, but swing, and their mean is given. Such swings need the model's uniform layer, and may not be real."}, {"member": "Ru(EtCp)2", "note": "None up to 923 K in rev-vdW-DF2, r²SCAN+rVV10, optB88-vdW and RPBE. The precursor's carbon has no sink in the model's main runs, so any that stays shuts the face, and limits the growth by assumption. A lack of deposition by the precursor alone, or a window's upper end, is therefore no sign that it's stable. In the other limit, if its carbon can also become graphite with no barrier, which may be too easy, the precursor alone first goes on depositing at 225 °C in rev-vdW-DF2. Only bare C atoms and chains become graphite, so any other fragments can jam the face, and delay that by over 100 K. "}, {"member": "Ru(Me-amd)2(CO)2", "note": "None up to 923 K in rev-vdW-DF2, r²SCAN+rVV10, optB88-vdW and RPBE. With shared crowding, 573 K. As the precursor lands, a ligand already lets go of much of its hold on the metal, so its binding includes that, and its first barriers aren't those of the whole molecule. Whether a search finds such a form is partly chance, and can make similar precursors' binding differ by over 2 eV. The precursor's carbon has no sink in the model's main runs, so any that stays shuts the face, and limits the growth by assumption. A lack of deposition by the precursor alone, or a window's upper end, is therefore no sign that it's stable. In the other limit, if its carbon can also become graphite with no barrier, which may be too easy, the precursor alone first goes on depositing at 200 °C in rev-vdW-DF2. Only bare C atoms and chains become graphite, so any other fragments can jam the face, and delay that by over 100 K. In rev-vdW-DF2 at 350 to 375 °C a dose converts or removes nearly all of the main solid in the one layer within reach, so with a deeper reach it might go on."}, {"member": "Ru(acac)2(CO)2", "note": "None up to 923 K in rev-vdW-DF2, r²SCAN+rVV10, optB88-vdW and RPBE. With shared crowding, 648 K. The precursor's carbon has no sink in the model's main runs, so any that stays shuts the face, and limits the growth by assumption. A lack of deposition by the precursor alone, or a window's upper end, is therefore no sign that it's stable. In the other limit, if its carbon can also become graphite with no barrier, which may be too easy, the precursor alone first goes on depositing at 450 °C in rev-vdW-DF2. Only bare C atoms and chains become graphite, so any other fragments can jam the face, and delay that by over 100 K. At 300 to 325 °C in rev-vdW-DF2 the cycles don't settle, but swing, and their mean is given. Such swings need the model's uniform layer, and may not be real."}, {"member": "Ru(acac)3", "note": "None up to 923 K in rev-vdW-DF2, r²SCAN+rVV10, optB88-vdW and RPBE. With shared crowding, 648 K. As the precursor lands, a ligand already lets go of much of its hold on the metal, so its binding includes that, and its first barriers aren't those of the whole molecule. Whether a search finds such a form is partly chance, and can make similar precursors' binding differ by over 2 eV. The precursor's carbon has no sink in the model's main runs, so any that stays shuts the face, and limits the growth by assumption. A lack of deposition by the precursor alone, or a window's upper end, is therefore no sign that it's stable. In the other limit, if its carbon can also become graphite with no barrier, which may be too easy, the precursor alone first goes on depositing at 500 °C in rev-vdW-DF2. Only bare C atoms and chains become graphite, so any other fragments can jam the face, and delay that by over 100 K. At 275 to 300 °C in rev-vdW-DF2; 300 °C in r²SCAN+rVV10; 275 to 300 °C in optB88-vdW the cycles don't settle, but swing, and their mean is given. Such swings need the model's uniform layer, and may not be real."}, {"member": "Ru(chd)(CO)3", "note": "None up to 923 K in rev-vdW-DF2, r²SCAN+rVV10, optB88-vdW and RPBE. In rev-vdW-DF2 it may lie at a temperature above 673 K whose equations couldn't be integrated. The cycles already deposit from 423 K in RPBE (solid C), and only the favouring of that solid keeps this from counting. How much of it would form wasn't calculated. Any metal from the precursor by itself grows at this compound face's rates, though it would soon cover the face, so such growth may be false. The precursor's carbon has no sink in the model's main runs, so any that stays shuts the face, and limits the growth by assumption. A lack of deposition by the precursor alone, or a window's upper end, is therefore no sign that it's stable. In the other limit, if its carbon can also become graphite with no barrier, which may be too easy, the precursor alone first goes on depositing at 175 °C in rev-vdW-DF2. Only bare C atoms and chains become graphite, so any other fragments can jam the face, and delay that by over 100 K. At 325 °C in optB88-vdW, where no growth is given, Ru starts to deposit within 200 more cycles, though perhaps not as the pure film. A functional was run so long at one temperature at most, so growth may start late at others too. At 350 and 400 °C in rev-vdW-DF2; 350 °C in r²SCAN+rVV10; 350 to 375 °C in optB88-vdW the cycles don't settle, but swing, and their mean is given. Such swings need the model's uniform layer, and may not be real."}, {"member": "Ru(dmbd)(CO)3", "note": "None up to 923 K in rev-vdW-DF2, r²SCAN+rVV10, optB88-vdW and RPBE. The precursor's carbon has no sink in the model's main runs, so any that stays shuts the face, and limits the growth by assumption. A lack of deposition by the precursor alone, or a window's upper end, is therefore no sign that it's stable. In the other limit, if its carbon can also become graphite with no barrier, which may be too easy, the precursor alone first goes on depositing at 175 °C in rev-vdW-DF2. Only bare C atoms and chains become graphite, so any other fragments can jam the face, and delay that by over 100 K."}, {"member": "Ru(tmm)(CO)3", "note": "None up to 923 K in RPBE. With shared crowding, none. The cycles already deposit from 398 K in RPBE (solid C), and only the favouring of that solid keeps this from counting. How much of it would form wasn't calculated. At 400 °C rev-vdW-DF2 favours solid C after Ru(tmm)(CO)3, by 1.08 eV an atom; and C after Al(CH3)2Cl, by 2.28 eV an atom. The model keeps such atoms on top, for another dose to remove, so a real film may be less pure, or that solid. The precursor's carbon has no sink in the model's main runs, so any that stays shuts the face, and limits the growth by assumption. A lack of deposition by the precursor alone, or a window's upper end, is therefore no sign that it's stable. In the other limit, if its carbon can also become graphite with no barrier, which may be too easy, the precursor alone first goes on depositing at 150 °C in rev-vdW-DF2. Only bare C atoms and chains become graphite, so any other fragments can jam the face, and delay that by over 100 K. In rev-vdW-DF2 at 250 and 300 to 350 °C a dose converts or removes nearly all of the main solid in the one layer within reach, so with a deeper reach it might go on.", "rev-vdW-DF2": 648.0, "r²SCAN+rVV10": 623.0, "optB88-vdW": 623.0}, {"member": "Ru3(CO)12", "note": "None up to 923 K in rev-vdW-DF2, r²SCAN+rVV10, optB88-vdW and RPBE. How much of it would form wasn't calculated. Any metal from the precursor by itself grows at this compound face's rates, though it would soon cover the face, so such growth may be false. The precursor's carbon has no sink in the model's main runs, so any that stays shuts the face, and limits the growth by assumption. A lack of deposition by the precursor alone, or a window's upper end, is therefore no sign that it's stable. In the other limit, if its carbon can also become graphite with no barrier, which may be too easy, the precursor alone first goes on depositing at 150 °C in rev-vdW-DF2. Only bare C atoms and chains become graphite, so any other fragments can jam the face, and delay that by over 100 K."}, {"member": "RuCl4", "note": "None up to 923 K in RPBE. With shared crowding, none. The cycles already deposit from 498 K in RPBE (solid C), and only the favouring of that solid keeps this from counting. How much of it would form wasn't calculated. At 200 °C rev-vdW-DF2 favours solid C after Al(CH3)2Cl, by 1.39 eV an atom; and C after H2, by 0.05 eV an atom. The model keeps such atoms on top, for another dose to remove, so a real film may be less pure, or that solid. Any metal from the precursor by itself grows at this compound face's rates, though it would soon cover the face, so such growth may be false. RuCl3 (which is assumed to be as volatile as RuI3) leaves as fast as its vapour pressure in the model allows at 400 to 600 °C in rev-vdW-DF2; 350 to 600 °C in r²SCAN+rVV10; 425 to 650 °C in optB88-vdW. That rate is an upper bound, and the pressure can be several powers of ten off, so any etching, onset or end of growth there is unsure. Each functional takes free RuCl4 at its own lowest spin, with 0 unpaired electrons in rev-vdW-DF2, but 4 in r²SCAN+rVV10. On the face they all began from rev-vdW-DF2's spin, so one that favours another may bind it too weakly, by up to several tenths of an eV. At 125 °C in r²SCAN+rVV10, where no growth is given, Ru starts to deposit within 200 more cycles, though perhaps not as the pure film. A functional was run so long at one temperature at most, so growth may start late at others too. At 100 °C in rev-vdW-DF2; 50 °C in RPBE the cycles don't settle, but swing, and their mean is given. Such swings need the model's uniform layer, and may not be real. In rev-vdW-DF2 at 150 to 400 °C a dose converts or removes nearly all of the main solid in the one layer within reach, so with a deeper reach it might go on.", "rev-vdW-DF2": 448.0, "r²SCAN+rVV10": 498.0, "optB88-vdW": 423.0}, {"member": "RuCp2", "note": "None up to 923 K in optB88-vdW and RPBE. With shared crowding, none. At 400 °C rev-vdW-DF2 favours solid C after RuCp2, by 0.95 eV an atom; and C after Al(CH3)2Cl, by 1.70 eV an atom. The model keeps such atoms on top, for another dose to remove, so a real film may be less pure, or that solid. The precursor's carbon has no sink in the model's main runs, so any that stays shuts the face, and limits the growth by assumption. A lack of deposition by the precursor alone, or a window's upper end, is therefore no sign that it's stable. In the other limit, if its carbon can also become graphite with no barrier, which may be too easy, the precursor alone first goes on depositing at 250 °C in rev-vdW-DF2. Only bare C atoms and chains become graphite, so any other fragments can jam the face, and delay that by over 100 K. In rev-vdW-DF2 at 400 °C more of the metal goes into Ru2Al3 than into RuAl. It counts as the film because the whole deposit is within 9 at.% of its composition. In rev-vdW-DF2 at 300 to 400 °C a dose converts or removes nearly all of the main solid in the one layer within reach, so with a deeper reach it might go on.", "rev-vdW-DF2": 673.0, "r²SCAN+rVV10": 598.0}, {"member": "RuF5", "note": "None up to 923 K in rev-vdW-DF2, optB88-vdW and RPBE. The cycles already deposit from 548 K in rev-vdW-DF2 (solid AlF3), 548 K in optB88-vdW (solid AlF3) and 448 K in RPBE (solid C), and only the favouring of that solid keeps this from counting. How much of it would form wasn't calculated. No calculated solid limits how fast AlHF2 can leave, so that volatility is assumed. AlClF2 or AlF or AlF3 or RuF4 (which is assumed to be as volatile as RhF4) leaves as fast as its vapour pressure in the model allows at 100 to 125 and 275 to 500 °C in rev-vdW-DF2; 175 to 200, 325 to 350 and 425 to 650 °C in r²SCAN+rVV10; 150 to 175, 275 to 350 and 425 to 550 °C in optB88-vdW; 150 to 175 °C in RPBE. That rate is an upper bound, and the pressure can be several powers of ten off, so any etching, onset or end of growth there is unsure. At 225 to 300 °C in rev-vdW-DF2; 375 to 400 °C in r²SCAN+rVV10; 250 to 300 and 375 to 400 °C in optB88-vdW the cycles don't settle, but swing, and their mean is given. Such swings need the model's uniform layer, and may not be real. In rev-vdW-DF2 at 225 to 400 °C a dose converts or removes nearly all of the main solid in the one layer within reach, so with a deeper reach it might go on.", "r²SCAN+rVV10": 648.0}, {"member": "RuH2(PF3)4", "note": "None up to 923 K in rev-vdW-DF2, r²SCAN+rVV10, optB88-vdW and RPBE. Any metal from the precursor by itself grows at this compound face's rates, though it would soon cover the face, so such growth may be false. Growth counts as self-limited at 525 to 650 °C in rev-vdW-DF2; 575 to 600 °C in r²SCAN+rVV10; 650 °C in optB88-vdW, though it's unlimited at a lower temperature. Only thresholds tell the two apart, so it may still rise in step with the dose."}, {"member": "RuO4", "note": "None up to 923 K in RPBE. With shared crowding, none. The cycles already deposit from 548 K in rev-vdW-DF2 (solid Al2O3), 573 K in r²SCAN+rVV10 (solid Al2O3) and 698 K in optB88-vdW (solid Al2O3), and only the favouring of that solid keeps this from counting. How much of it would form wasn't calculated. RuO3 leaves as fast as its vapour pressure in the model allows at 425 to 450 °C in rev-vdW-DF2; 625 to 650 °C in r²SCAN+rVV10; 450 to 475 and 525 °C in optB88-vdW. That rate is an upper bound, and the pressure can be several powers of ten off, so any etching, onset or end of growth there is unsure. At 275, 400 and 500 °C in rev-vdW-DF2; 300 to 325 °C in r²SCAN+rVV10; 600 °C in optB88-vdW the cycles don't settle, but swing, and their mean is given. Such swings need the model's uniform layer, and may not be real. In rev-vdW-DF2 at 275 to 400 °C a dose converts or removes nearly all of the main solid in the one layer within reach, so with a deeper reach it might go on. Near or below the simulated amounts of O*, DFT's layers rebuild the face or react, so their saturation is unsure, and a real face may go on reacting.", "rev-vdW-DF2": 773.0, "r²SCAN+rVV10": 773.0, "optB88-vdW": 873.0}, {"member": "[RuCl2(CO)3]2", "note": "None up to 923 K in rev-vdW-DF2 and RPBE. The cycles already deposit from 448 K in rev-vdW-DF2 (solid C), 448 K in optB88-vdW (solid C) and 498 K in RPBE (solid C), and only the favouring of that solid keeps this from counting. How much of it would form wasn't calculated. Any metal from the precursor by itself grows at this compound face's rates, though it would soon cover the face, so such growth may be false. The precursor's carbon has no sink in the model's main runs, so any that stays shuts the face, and limits the growth by assumption. A lack of deposition by the precursor alone, or a window's upper end, is therefore no sign that it's stable. In the other limit, if its carbon can also become graphite with no barrier, which may be too easy, the precursor alone first goes on depositing at 300 °C in rev-vdW-DF2. Only bare C atoms and chains become graphite, so any other fragments can jam the face, and delay that by over 100 K. RuCl3 (which is assumed to be as volatile as RuI3) leaves as fast as its vapour pressure in the model allows at 425 to 525 °C in rev-vdW-DF2; 375 to 625 °C in r²SCAN+rVV10; 425 to 500 °C in optB88-vdW. That rate is an upper bound, and the pressure can be several powers of ten off, so any etching, onset or end of growth there is unsure. In rev-vdW-DF2 at 175 to 400 °C a dose converts or removes nearly all of the main solid in the one layer within reach, so with a deeper reach it might go on.", "r²SCAN+rVV10": 498.0, "optB88-vdW": 523.0}], "agreement": {"margin": 25.0, "all methods": {"on_each_member's_sign": {"agree": 5, "disagree": 0}, "on_each_pair's_order": {"agree": 7, "disagree": 0, "too_close_to_tell": 2}}, "rev-vdW-DF2 against r²SCAN+rVV10": {"on_each_member's_sign": {"agree": 4, "disagree": 0}, "on_each_pair's_order": {"agree": 5, "disagree": 0, "too_close_to_tell": 1}, "mean_difference": 12.5, "mean_absolute_difference_as_percent_of_the_mean_size": 6.0, "mean_absolute_difference_in_changes_between_members_as_percent_of_their_mean_size": 47.1}, "optB88-vdW against r²SCAN+rVV10": {"on_each_member's_sign": {"agree": 4, "disagree": 0}, "on_each_pair's_order": {"agree": 5, "disagree": 0, "too_close_to_tell": 1}, "mean_difference": 12.5, "mean_absolute_difference_as_percent_of_the_mean_size": 8.4, "mean_absolute_difference_in_changes_between_members_as_percent_of_their_mean_size": 57.9}}}, {"quantity": "the lowest temperature at which the precursor by itself goes on depositing its metal, or a carbide, nitride, oxide or phosphide of it, in K", "methods_and_checks": ["Our own mean-field simulations of thermal ALD on one face of the film, every 25 °C from 50 to 650 °C, with rate constants from plane-wave DFT: rev-vdW-DF2's structures and vibrations, and each functional's single points. Doses are 10 Pa of the precursor for 2 s and 100 Pa of each co-reactant for 10 s. optB88-vdW is close kin to rev-vdW-DF2, and RPBE has no dispersion, which can give a molecule a false barrier to landing. The model has only the film's own surface and buries free carbon only where a quantity says so, so it can miss the decomposition that ends a real window. It assumes that by-products never return, so that an uphill cycle can run, that a dose of Si or B limits itself, and that just one layer of a compound film can react in a cycle, and mixes freely. It also assumes that H and a co-reactant's own species don't crowd the precursor's, though in DFT's layers they do. Many windows rest on that, so a note gives rev-vdW-DF2's value with shared crowding where it differs. Each cycle has its own list of steps, whose choice can change a carbon-bearing precursor's growth hundreds of times, and decide whether there is any. A full layer can jam, since a step's products need their whole size in it, which can give a false lack of growth. Growth can be very sensitive to those sizes: making one residue 7% smaller cut one cycle's a hundredfold, and giving fragments that differ only in H their own sizes, in place of one, moved some onsets by over 200 K, in several functionals alike. Growth counts as the film's where it's near its composition, the precursor doesn't go on depositing with its residues, and no one foreign solid stays favoured, with over one atom a nm² of its foreign elements on the face, through all the doses (in unlimited growth, the precursor's) of the last cycle, or of most of the last ones where they swing. One usually is after some dose, so a real film may be impure. Growth doesn't count as self-limited where a longer dose of the precursor, or of a co-reactant with Al or Zn, was found to raise the deposit steeply, to several layers. All four functionals put every checked deposition from a halide, a carbonyl or RuO4 too far uphill, by about half of its enthalpy's mean size, so a lack of growth, or etching, may be false even where they agree. This model missed our pass mark against published processes (70% of each outcome right, and temperatures within 50 K, better than guessing their median and 75% in order). So did an earlier version, whose cases guided its changes. It ran at its own doses, on flat faces, and is fitted to no case, but wasn't built blind to any. Growth counted, self-limited or not, at any temperature that the paper tried, unless one foreign solid stayed favoured. The figures are rev-vdW-DF2's. Its new cases are too few for a pass. Of 6 processes that grew the metal, it grew it in 3, but all of those are just old cases with one more dose. In 6 that grew an oxide or a nitride, it grew no metal, but nothing else either. For 7 precursors, its temperatures of decomposition were a mean 219 K from the published ones (42% of the absolute temperature; +162 K with its sign), or 120 K (23%; +40 K) if their carbon can become graphite, against 85 K for guessing their median. Many of the published ones are only upper bounds, and one is disputed. On the old cases, which are no test of the changes, it grew the metal in 19 of the 24 that did (RPBE in 4, and rev-vdW-DF2 in 2 if every adsorbate crowds every other), and wrongly in 3 of the 11 that didn't. It was off by 78 K (16%; +58 K) in 18 lowest reported temperatures of growth, against 47 K for guessing, and by 267 K (50%; +255 K) in 8 of decomposition, or 126 K (24%; +37 K) with graphite, against 86 K. Temperatures outside 50 to 650 °C count as those ends, and without graphite 9 of the 15 precursors didn't decompose below 650 °C. Most of the processes that grew the metal burn the ligands of Ru, Rh or Ir, and none confirms the model's growth from a chloride, or of a silicide or an aluminide. The model also missed our pass mark on published processes for Co, Cu, Ni, Pt, W and four nitrides, with no silicide or aluminide among them. They were listed beforehand, but the model was then changed after runs on closely related cycles, and a few weren't calculated. In rev-vdW-DF2 it grew the metal in 13 of 15 that did (7 if every adsorbate crowds every other, and 4 in RPBE), though two of those were only a Cu precursor's own decomposition. The count stayed at 13 until more of nitrogen's steps were added, which made it 14, but that came after these results had been seen, so the gain is no test. It grew the metal in just 2 of 12 more that had been set aside as poorer tests. It grew a conducting nitride in 2 of 10 that did, and only from 450 °C. Of 28 that gave an oxide, another nitride or nothing, it wrongly grew the conductor in 11 (4 with that crowding), and nothing in 14. With O₂ or O₃ as the only co-reactant, all 12 processes of Co, Cu, Ni and W really gave oxides, but it gave the metal in 7. It was off by a mean 122 K (23% of the absolute temperature; +89 K with its sign) in 11 lowest reported temperatures of growth, most of all on the nitrides, against 79 K for guessing their median. In 11 temperatures of decomposition, many only bounds and none on Cu or Ni, it was off by 264 K (51%; +264 K), or 135 K (26%; +84 K) with graphite, against 66 K. Those figures count as 650 °C the 2 that didn't grow below that, and the 7 that didn't decompose (1 with graphite)."], "members": [{"member": "Ru(C6H6)(chd)", "note": "No temperature can be given in rev-vdW-DF2, r²SCAN+rVV10, optB88-vdW and RPBE. The precursor's carbon has no sink in the model's main runs, so any that stays shuts the face, and limits the growth by assumption. A lack of deposition by the precursor alone, or a window's upper end, is therefore no sign that it's stable. In the other limit, if its carbon can also become graphite with no barrier, which may be too easy, the precursor alone first goes on depositing at 250 °C in rev-vdW-DF2. Only bare C atoms and chains become graphite, so any other fragments can jam the face, and delay that by over 100 K."}, {"member": "Ru(CO)5", "note": "Perhaps lower in RPBE. Any metal from the precursor by itself grows at this compound face's rates, though it would soon cover the face, so such growth may be false. The precursor's carbon has no sink in the model's main runs, so any that stays shuts the face, and limits the growth by assumption. A lack of deposition by the precursor alone, or a window's upper end, is therefore no sign that it's stable. In the other limit, if its carbon can also become graphite with no barrier, which may be too easy, the precursor alone first goes on depositing at 125 °C in rev-vdW-DF2. Only bare C atoms and chains become graphite, so any other fragments can jam the face, and delay that by over 100 K.", "rev-vdW-DF2": 398.0, "r²SCAN+rVV10": 423.0, "optB88-vdW": 373.0, "RPBE": 323.0}, {"member": "Ru(EtCp)2", "note": "No temperature can be given in rev-vdW-DF2, r²SCAN+rVV10, optB88-vdW and RPBE. The precursor's carbon has no sink in the model's main runs, so any that stays shuts the face, and limits the growth by assumption. A lack of deposition by the precursor alone, or a window's upper end, is therefore no sign that it's stable. In the other limit, if its carbon can also become graphite with no barrier, which may be too easy, the precursor alone first goes on depositing at 225 °C in rev-vdW-DF2. Only bare C atoms and chains become graphite, so any other fragments can jam the face, and delay that by over 100 K."}, {"member": "Ru(Me-amd)2(CO)2", "note": "No temperature can be given in rev-vdW-DF2, r²SCAN+rVV10, optB88-vdW and RPBE. As the precursor lands, a ligand already lets go of much of its hold on the metal, so its binding includes that, and its first barriers aren't those of the whole molecule. Whether a search finds such a form is partly chance, and can make similar precursors' binding differ by over 2 eV. The precursor's carbon has no sink in the model's main runs, so any that stays shuts the face, and limits the growth by assumption. A lack of deposition by the precursor alone, or a window's upper end, is therefore no sign that it's stable. In the other limit, if its carbon can also become graphite with no barrier, which may be too easy, the precursor alone first goes on depositing at 200 °C in rev-vdW-DF2. Only bare C atoms and chains become graphite, so any other fragments can jam the face, and delay that by over 100 K."}, {"member": "Ru(acac)2(CO)2", "note": "No temperature can be given in rev-vdW-DF2, r²SCAN+rVV10, optB88-vdW and RPBE. The precursor's carbon has no sink in the model's main runs, so any that stays shuts the face, and limits the growth by assumption. A lack of deposition by the precursor alone, or a window's upper end, is therefore no sign that it's stable. In the other limit, if its carbon can also become graphite with no barrier, which may be too easy, the precursor alone first goes on depositing at 450 °C in rev-vdW-DF2. Only bare C atoms and chains become graphite, so any other fragments can jam the face, and delay that by over 100 K."}, {"member": "Ru(acac)3", "note": "No temperature can be given in rev-vdW-DF2, r²SCAN+rVV10, optB88-vdW and RPBE. As the precursor lands, a ligand already lets go of much of its hold on the metal, so its binding includes that, and its first barriers aren't those of the whole molecule. Whether a search finds such a form is partly chance, and can make similar precursors' binding differ by over 2 eV. The precursor's carbon has no sink in the model's main runs, so any that stays shuts the face, and limits the growth by assumption. A lack of deposition by the precursor alone, or a window's upper end, is therefore no sign that it's stable. In the other limit, if its carbon can also become graphite with no barrier, which may be too easy, the precursor alone first goes on depositing at 500 °C in rev-vdW-DF2. Only bare C atoms and chains become graphite, so any other fragments can jam the face, and delay that by over 100 K."}, {"member": "Ru(chd)(CO)3", "note": "Any metal from the precursor by itself grows at this compound face's rates, though it would soon cover the face, so such growth may be false. The precursor's carbon has no sink in the model's main runs, so any that stays shuts the face, and limits the growth by assumption. A lack of deposition by the precursor alone, or a window's upper end, is therefore no sign that it's stable. In the other limit, if its carbon can also become graphite with no barrier, which may be too easy, the precursor alone first goes on depositing at 175 °C in rev-vdW-DF2. Only bare C atoms and chains become graphite, so any other fragments can jam the face, and delay that by over 100 K.", "r²SCAN+rVV10": 498.0, "optB88-vdW": 423.0, "RPBE": 448.0}, {"member": "Ru(dmbd)(CO)3", "note": "No temperature can be given in rev-vdW-DF2, r²SCAN+rVV10, optB88-vdW and RPBE. The precursor's carbon has no sink in the model's main runs, so any that stays shuts the face, and limits the growth by assumption. A lack of deposition by the precursor alone, or a window's upper end, is therefore no sign that it's stable. In the other limit, if its carbon can also become graphite with no barrier, which may be too easy, the precursor alone first goes on depositing at 175 °C in rev-vdW-DF2. Only bare C atoms and chains become graphite, so any other fragments can jam the face, and delay that by over 100 K."}, {"member": "Ru(tmm)(CO)3", "note": "No temperature can be given in rev-vdW-DF2, r²SCAN+rVV10, optB88-vdW and RPBE. The precursor's carbon has no sink in the model's main runs, so any that stays shuts the face, and limits the growth by assumption. A lack of deposition by the precursor alone, or a window's upper end, is therefore no sign that it's stable. In the other limit, if its carbon can also become graphite with no barrier, which may be too easy, the precursor alone first goes on depositing at 150 °C in rev-vdW-DF2. Only bare C atoms and chains become graphite, so any other fragments can jam the face, and delay that by over 100 K."}, {"member": "Ru3(CO)12", "note": "Perhaps lower in RPBE. Any metal from the precursor by itself grows at this compound face's rates, though it would soon cover the face, so such growth may be false. The precursor's carbon has no sink in the model's main runs, so any that stays shuts the face, and limits the growth by assumption. A lack of deposition by the precursor alone, or a window's upper end, is therefore no sign that it's stable. In the other limit, if its carbon can also become graphite with no barrier, which may be too easy, the precursor alone first goes on depositing at 150 °C in rev-vdW-DF2. Only bare C atoms and chains become graphite, so any other fragments can jam the face, and delay that by over 100 K.", "rev-vdW-DF2": 423.0, "optB88-vdW": 398.0, "RPBE": 323.0}, {"member": "RuCl4", "note": "Any metal from the precursor by itself grows at this compound face's rates, though it would soon cover the face, so such growth may be false. RuCl3 (which is assumed to be as volatile as RuI3) leaves as fast as its vapour pressure in the model allows at 400 to 600 °C in rev-vdW-DF2; 350 to 600 °C in r²SCAN+rVV10; 425 to 650 °C in optB88-vdW. That rate is an upper bound, and the pressure can be several powers of ten off, so any etching, onset or end of growth there is unsure. Each functional takes free RuCl4 at its own lowest spin, with 0 unpaired electrons in rev-vdW-DF2, but 4 in r²SCAN+rVV10. On the face they all began from rev-vdW-DF2's spin, so one that favours another may bind it too weakly, by up to several tenths of an eV.", "rev-vdW-DF2": 523.0, "r²SCAN+rVV10": 598.0, "optB88-vdW": 523.0, "RPBE": 698.0}, {"member": "RuCp2", "note": "No temperature can be given in rev-vdW-DF2, r²SCAN+rVV10, optB88-vdW and RPBE. The precursor's carbon has no sink in the model's main runs, so any that stays shuts the face, and limits the growth by assumption. A lack of deposition by the precursor alone, or a window's upper end, is therefore no sign that it's stable. In the other limit, if its carbon can also become graphite with no barrier, which may be too easy, the precursor alone first goes on depositing at 250 °C in rev-vdW-DF2. Only bare C atoms and chains become graphite, so any other fragments can jam the face, and delay that by over 100 K."}, {"member": "RuF5", "note": "None up to 923 K in rev-vdW-DF2, r²SCAN+rVV10, optB88-vdW and RPBE. AlF or AlF3 leaves as fast as its vapour pressure in the model allows at 375 °C in rev-vdW-DF2; 425 and 500 °C in r²SCAN+rVV10; 425 °C in optB88-vdW; 150 °C in RPBE. That rate is an upper bound, and the pressure can be several powers of ten off, so any etching, onset or end of growth there is unsure."}, {"member": "RuH2(PF3)4", "note": "None up to 923 K in RPBE. With shared crowding, 623 K. Any metal from the precursor by itself grows at this compound face's rates, though it would soon cover the face, so such growth may be false.", "rev-vdW-DF2": 398.0, "r²SCAN+rVV10": 448.0, "optB88-vdW": 373.0}, {"member": "RuO4", "note": "None up to 923 K in rev-vdW-DF2, r²SCAN+rVV10, optB88-vdW and RPBE. RuO3 leaves as fast as its vapour pressure in the model allows at 425 to 450 °C in rev-vdW-DF2; 625 to 650 °C in r²SCAN+rVV10; 450 to 475 and 525 °C in optB88-vdW. That rate is an upper bound, and the pressure can be several powers of ten off, so any etching, onset or end of growth there is unsure. Near or below the simulated amounts of O*, DFT's layers rebuild the face or react, so their saturation is unsure, and a real face may go on reacting."}, {"member": "[RuCl2(CO)3]2", "note": "Any metal from the precursor by itself grows at this compound face's rates, though it would soon cover the face, so such growth may be false. The precursor's carbon has no sink in the model's main runs, so any that stays shuts the face, and limits the growth by assumption. A lack of deposition by the precursor alone, or a window's upper end, is therefore no sign that it's stable. In the other limit, if its carbon can also become graphite with no barrier, which may be too easy, the precursor alone first goes on depositing at 300 °C in rev-vdW-DF2. Only bare C atoms and chains become graphite, so any other fragments can jam the face, and delay that by over 100 K. RuCl3 (which is assumed to be as volatile as RuI3) leaves as fast as its vapour pressure in the model allows at 425 to 525 °C in rev-vdW-DF2; 375 to 625 °C in r²SCAN+rVV10; 425 to 500 °C in optB88-vdW. That rate is an upper bound, and the pressure can be several powers of ten off, so any etching, onset or end of growth there is unsure.", "rev-vdW-DF2": 573.0, "r²SCAN+rVV10": 648.0, "optB88-vdW": 598.0, "RPBE": 523.0}]}, {"quantity": "the lowest temperature at which one dose of the precursor by itself leaves a C atom a nm² in broken ligands, in K", "methods_and_checks": ["Our own mean-field simulations of thermal ALD on one face of the film, every 25 °C from 50 to 650 °C, with rate constants from plane-wave DFT: rev-vdW-DF2's structures and vibrations, and each functional's single points. Doses are 10 Pa of the precursor for 2 s and 100 Pa of each co-reactant for 10 s. optB88-vdW is close kin to rev-vdW-DF2, and RPBE has no dispersion, which can give a molecule a false barrier to landing. The model has only the film's own surface and buries free carbon only where a quantity says so, so it can miss the decomposition that ends a real window. It assumes that by-products never return, so that an uphill cycle can run, that a dose of Si or B limits itself, and that just one layer of a compound film can react in a cycle, and mixes freely. It also assumes that H and a co-reactant's own species don't crowd the precursor's, though in DFT's layers they do. Many windows rest on that, so a note gives rev-vdW-DF2's value with shared crowding where it differs. Each cycle has its own list of steps, whose choice can change a carbon-bearing precursor's growth hundreds of times, and decide whether there is any. A full layer can jam, since a step's products need their whole size in it, which can give a false lack of growth. Growth can be very sensitive to those sizes: making one residue 7% smaller cut one cycle's a hundredfold, and giving fragments that differ only in H their own sizes, in place of one, moved some onsets by over 200 K, in several functionals alike. Growth counts as the film's where it's near its composition, the precursor doesn't go on depositing with its residues, and no one foreign solid stays favoured, with over one atom a nm² of its foreign elements on the face, through all the doses (in unlimited growth, the precursor's) of the last cycle, or of most of the last ones where they swing. One usually is after some dose, so a real film may be impure. Growth doesn't count as self-limited where a longer dose of the precursor, or of a co-reactant with Al or Zn, was found to raise the deposit steeply, to several layers. All four functionals put every checked deposition from a halide, a carbonyl or RuO4 too far uphill, by about half of its enthalpy's mean size, so a lack of growth, or etching, may be false even where they agree. This model missed our pass mark against published processes (70% of each outcome right, and temperatures within 50 K, better than guessing their median and 75% in order). So did an earlier version, whose cases guided its changes. It ran at its own doses, on flat faces, and is fitted to no case, but wasn't built blind to any. Growth counted, self-limited or not, at any temperature that the paper tried, unless one foreign solid stayed favoured. The figures are rev-vdW-DF2's. Its new cases are too few for a pass. Of 6 processes that grew the metal, it grew it in 3, but all of those are just old cases with one more dose. In 6 that grew an oxide or a nitride, it grew no metal, but nothing else either. For 7 precursors, its temperatures of decomposition were a mean 219 K from the published ones (42% of the absolute temperature; +162 K with its sign), or 120 K (23%; +40 K) if their carbon can become graphite, against 85 K for guessing their median. Many of the published ones are only upper bounds, and one is disputed. On the old cases, which are no test of the changes, it grew the metal in 19 of the 24 that did (RPBE in 4, and rev-vdW-DF2 in 2 if every adsorbate crowds every other), and wrongly in 3 of the 11 that didn't. It was off by 78 K (16%; +58 K) in 18 lowest reported temperatures of growth, against 47 K for guessing, and by 267 K (50%; +255 K) in 8 of decomposition, or 126 K (24%; +37 K) with graphite, against 86 K. Temperatures outside 50 to 650 °C count as those ends, and without graphite 9 of the 15 precursors didn't decompose below 650 °C. Most of the processes that grew the metal burn the ligands of Ru, Rh or Ir, and none confirms the model's growth from a chloride, or of a silicide or an aluminide. The model also missed our pass mark on published processes for Co, Cu, Ni, Pt, W and four nitrides, with no silicide or aluminide among them. They were listed beforehand, but the model was then changed after runs on closely related cycles, and a few weren't calculated. In rev-vdW-DF2 it grew the metal in 13 of 15 that did (7 if every adsorbate crowds every other, and 4 in RPBE), though two of those were only a Cu precursor's own decomposition. The count stayed at 13 until more of nitrogen's steps were added, which made it 14, but that came after these results had been seen, so the gain is no test. It grew the metal in just 2 of 12 more that had been set aside as poorer tests. It grew a conducting nitride in 2 of 10 that did, and only from 450 °C. Of 28 that gave an oxide, another nitride or nothing, it wrongly grew the conductor in 11 (4 with that crowding), and nothing in 14. With O₂ or O₃ as the only co-reactant, all 12 processes of Co, Cu, Ni and W really gave oxides, but it gave the metal in 7. It was off by a mean 122 K (23% of the absolute temperature; +89 K with its sign) in 11 lowest reported temperatures of growth, most of all on the nitrides, against 79 K for guessing their median. In 11 temperatures of decomposition, many only bounds and none on Cu or Ni, it was off by 264 K (51%; +264 K), or 135 K (26%; +84 K) with graphite, against 66 K. Those figures count as 650 °C the 2 that didn't grow below that, and the 7 that didn't decompose (1 with graphite)."], "members": [{"member": "Ru(C6H6)(chd)", "note": "None up to 923 K in RPBE. Perhaps lower in rev-vdW-DF2, r²SCAN+rVV10 and optB88-vdW. The precursor's carbon has no sink in the model's main runs, so any that stays shuts the face, and limits the growth by assumption. A lack of deposition by the precursor alone, or a window's upper end, is therefore no sign that it's stable. In the other limit, if its carbon can also become graphite with no barrier, which may be too easy, the precursor alone first goes on depositing at 250 °C in rev-vdW-DF2. Only bare C atoms and chains become graphite, so any other fragments can jam the face, and delay that by over 100 K.", "rev-vdW-DF2": 323.0, "r²SCAN+rVV10": 323.0, "optB88-vdW": 323.0}, {"member": "Ru(CO)5", "note": "Any metal from the precursor by itself grows at this compound face's rates, though it would soon cover the face, so such growth may be false. The precursor's carbon has no sink in the model's main runs, so any that stays shuts the face, and limits the growth by assumption. A lack of deposition by the precursor alone, or a window's upper end, is therefore no sign that it's stable. In the other limit, if its carbon can also become graphite with no barrier, which may be too easy, the precursor alone first goes on depositing at 125 °C in rev-vdW-DF2. Only bare C atoms and chains become graphite, so any other fragments can jam the face, and delay that by over 100 K.", "rev-vdW-DF2": 673.0, "r²SCAN+rVV10": 698.0, "optB88-vdW": 673.0, "RPBE": 848.0}, {"member": "Ru(EtCp)2", "note": "None up to 923 K in RPBE. Perhaps lower in rev-vdW-DF2, r²SCAN+rVV10 and optB88-vdW. The precursor's carbon has no sink in the model's main runs, so any that stays shuts the face, and limits the growth by assumption. A lack of deposition by the precursor alone, or a window's upper end, is therefore no sign that it's stable. In the other limit, if its carbon can also become graphite with no barrier, which may be too easy, the precursor alone first goes on depositing at 225 °C in rev-vdW-DF2. Only bare C atoms and chains become graphite, so any other fragments can jam the face, and delay that by over 100 K.", "rev-vdW-DF2": 323.0, "r²SCAN+rVV10": 323.0, "optB88-vdW": 323.0}, {"member": "Ru(Me-amd)2(CO)2", "note": "Perhaps lower in rev-vdW-DF2, r²SCAN+rVV10, optB88-vdW and RPBE. As the precursor lands, a ligand already lets go of much of its hold on the metal, so its binding includes that, and its first barriers aren't those of the whole molecule. Whether a search finds such a form is partly chance, and can make similar precursors' binding differ by over 2 eV. The precursor's carbon has no sink in the model's main runs, so any that stays shuts the face, and limits the growth by assumption. A lack of deposition by the precursor alone, or a window's upper end, is therefore no sign that it's stable. In the other limit, if its carbon can also become graphite with no barrier, which may be too easy, the precursor alone first goes on depositing at 200 °C in rev-vdW-DF2. Only bare C atoms and chains become graphite, so any other fragments can jam the face, and delay that by over 100 K.", "rev-vdW-DF2": 323.0, "r²SCAN+rVV10": 323.0, "optB88-vdW": 323.0, "RPBE": 323.0}, {"member": "Ru(acac)2(CO)2", "note": "None up to 923 K in RPBE. Perhaps lower in rev-vdW-DF2, r²SCAN+rVV10 and optB88-vdW. The precursor's carbon has no sink in the model's main runs, so any that stays shuts the face, and limits the growth by assumption. A lack of deposition by the precursor alone, or a window's upper end, is therefore no sign that it's stable. In the other limit, if its carbon can also become graphite with no barrier, which may be too easy, the precursor alone first goes on depositing at 450 °C in rev-vdW-DF2. Only bare C atoms and chains become graphite, so any other fragments can jam the face, and delay that by over 100 K.", "rev-vdW-DF2": 323.0, "r²SCAN+rVV10": 323.0, "optB88-vdW": 323.0}, {"member": "Ru(acac)3", "note": "None up to 923 K in RPBE. Perhaps lower in rev-vdW-DF2, r²SCAN+rVV10 and optB88-vdW. As the precursor lands, a ligand already lets go of much of its hold on the metal, so its binding includes that, and its first barriers aren't those of the whole molecule. Whether a search finds such a form is partly chance, and can make similar precursors' binding differ by over 2 eV. The precursor's carbon has no sink in the model's main runs, so any that stays shuts the face, and limits the growth by assumption. A lack of deposition by the precursor alone, or a window's upper end, is therefore no sign that it's stable. In the other limit, if its carbon can also become graphite with no barrier, which may be too easy, the precursor alone first goes on depositing at 500 °C in rev-vdW-DF2. Only bare C atoms and chains become graphite, so any other fragments can jam the face, and delay that by over 100 K.", "rev-vdW-DF2": 323.0, "r²SCAN+rVV10": 323.0, "optB88-vdW": 323.0}, {"member": "Ru(chd)(CO)3", "note": "Perhaps lower in rev-vdW-DF2 and optB88-vdW. Any metal from the precursor by itself grows at this compound face's rates, though it would soon cover the face, so such growth may be false. The precursor's carbon has no sink in the model's main runs, so any that stays shuts the face, and limits the growth by assumption. A lack of deposition by the precursor alone, or a window's upper end, is therefore no sign that it's stable. In the other limit, if its carbon can also become graphite with no barrier, which may be too easy, the precursor alone first goes on depositing at 175 °C in rev-vdW-DF2. Only bare C atoms and chains become graphite, so any other fragments can jam the face, and delay that by over 100 K.", "rev-vdW-DF2": 323.0, "r²SCAN+rVV10": 348.0, "optB88-vdW": 323.0, "RPBE": 348.0}, {"member": "Ru(dmbd)(CO)3", "note": "The precursor's carbon has no sink in the model's main runs, so any that stays shuts the face, and limits the growth by assumption. A lack of deposition by the precursor alone, or a window's upper end, is therefore no sign that it's stable. In the other limit, if its carbon can also become graphite with no barrier, which may be too easy, the precursor alone first goes on depositing at 175 °C in rev-vdW-DF2. Only bare C atoms and chains become graphite, so any other fragments can jam the face, and delay that by over 100 K.", "rev-vdW-DF2": 423.0, "r²SCAN+rVV10": 423.0, "optB88-vdW": 448.0, "RPBE": 398.0}, {"member": "Ru(tmm)(CO)3", "note": "Perhaps lower in rev-vdW-DF2, r²SCAN+rVV10, optB88-vdW and RPBE. The precursor's carbon has no sink in the model's main runs, so any that stays shuts the face, and limits the growth by assumption. A lack of deposition by the precursor alone, or a window's upper end, is therefore no sign that it's stable. In the other limit, if its carbon can also become graphite with no barrier, which may be too easy, the precursor alone first goes on depositing at 150 °C in rev-vdW-DF2. Only bare C atoms and chains become graphite, so any other fragments can jam the face, and delay that by over 100 K.", "rev-vdW-DF2": 323.0, "r²SCAN+rVV10": 323.0, "optB88-vdW": 323.0, "RPBE": 323.0}, {"member": "Ru3(CO)12", "note": "Any metal from the precursor by itself grows at this compound face's rates, though it would soon cover the face, so such growth may be false. The precursor's carbon has no sink in the model's main runs, so any that stays shuts the face, and limits the growth by assumption. A lack of deposition by the precursor alone, or a window's upper end, is therefore no sign that it's stable. In the other limit, if its carbon can also become graphite with no barrier, which may be too easy, the precursor alone first goes on depositing at 150 °C in rev-vdW-DF2. Only bare C atoms and chains become graphite, so any other fragments can jam the face, and delay that by over 100 K.", "rev-vdW-DF2": 673.0, "r²SCAN+rVV10": 698.0, "optB88-vdW": 673.0, "RPBE": 848.0}, {"member": "RuCp2", "note": "None up to 923 K in RPBE. Perhaps lower in rev-vdW-DF2, r²SCAN+rVV10 and optB88-vdW. The precursor's carbon has no sink in the model's main runs, so any that stays shuts the face, and limits the growth by assumption. A lack of deposition by the precursor alone, or a window's upper end, is therefore no sign that it's stable. In the other limit, if its carbon can also become graphite with no barrier, which may be too easy, the precursor alone first goes on depositing at 250 °C in rev-vdW-DF2. Only bare C atoms and chains become graphite, so any other fragments can jam the face, and delay that by over 100 K.", "rev-vdW-DF2": 323.0, "r²SCAN+rVV10": 323.0, "optB88-vdW": 323.0}, {"member": "[RuCl2(CO)3]2", "note": "None up to 923 K in rev-vdW-DF2, r²SCAN+rVV10, optB88-vdW and RPBE. Any metal from the precursor by itself grows at this compound face's rates, though it would soon cover the face, so such growth may be false. The precursor's carbon has no sink in the model's main runs, so any that stays shuts the face, and limits the growth by assumption. A lack of deposition by the precursor alone, or a window's upper end, is therefore no sign that it's stable. In the other limit, if its carbon can also become graphite with no barrier, which may be too easy, the precursor alone first goes on depositing at 300 °C in rev-vdW-DF2. Only bare C atoms and chains become graphite, so any other fragments can jam the face, and delay that by over 100 K. RuCl3 (which is assumed to be as volatile as RuI3) leaves as fast as its vapour pressure in the model allows at 425 to 525 °C in rev-vdW-DF2; 375 to 625 °C in r²SCAN+rVV10; 425 to 500 °C in optB88-vdW. That rate is an upper bound, and the pressure can be several powers of ten off, so any etching, onset or end of growth there is unsure."}], "agreement": {"margin": 25.0, "all methods but RPBE": {"on_each_member's_sign": {"agree": 11, "disagree": 0}, "on_each_pair's_order": {"agree": 26, "disagree": 0, "too_close_to_tell": 29}}, "all methods": {"on_each_member's_sign": {"agree": 11, "disagree": 0}, "on_each_pair's_order": {"agree": 26, "disagree": 0, "too_close_to_tell": 29}}, "r²SCAN+rVV10 against rev-vdW-DF2": {"on_each_member's_sign": {"agree": 11, "disagree": 0}, "on_each_pair's_order": {"agree": 26, "disagree": 0, "too_close_to_tell": 29}, "mean_difference": 6.82, "mean_absolute_difference_as_percent_of_the_mean_size": 1.7, "mean_absolute_difference_in_changes_between_members_as_percent_of_their_mean_size": 8.7}, "optB88-vdW against rev-vdW-DF2": {"on_each_member's_sign": {"agree": 11, "disagree": 0}, "on_each_pair's_order": {"agree": 26, "disagree": 0, "too_close_to_tell": 29}, "mean_difference": 2.27, "mean_absolute_difference_as_percent_of_the_mean_size": 0.6, "mean_absolute_difference_in_changes_between_members_as_percent_of_their_mean_size": 3.6}, "RPBE against rev-vdW-DF2": {"on_each_member's_sign": {"agree": 6, "disagree": 0}, "on_each_pair's_order": {"agree": 11, "disagree": 0, "too_close_to_tell": 4}, "mean_difference": 58.3, "mean_absolute_difference_as_percent_of_the_mean_size": 14.6, "mean_absolute_difference_in_changes_between_members_as_percent_of_their_mean_size": 53.4}}}, {"quantity": "the lowest temperature at which the precursor by itself goes on depositing if its carbon can also become graphite with no barrier, in K", "methods_and_checks": ["Our own mean-field simulations of thermal ALD on one face of the film, every 25 °C from 50 to 650 °C, with rate constants from plane-wave DFT: rev-vdW-DF2's structures and vibrations, and each functional's single points. Doses are 10 Pa of the precursor for 2 s and 100 Pa of each co-reactant for 10 s. optB88-vdW is close kin to rev-vdW-DF2, and RPBE has no dispersion, which can give a molecule a false barrier to landing. The model has only the film's own surface and buries free carbon only where a quantity says so, so it can miss the decomposition that ends a real window. It assumes that by-products never return, so that an uphill cycle can run, that a dose of Si or B limits itself, and that just one layer of a compound film can react in a cycle, and mixes freely. It also assumes that H and a co-reactant's own species don't crowd the precursor's, though in DFT's layers they do. Many windows rest on that, so a note gives rev-vdW-DF2's value with shared crowding where it differs. Each cycle has its own list of steps, whose choice can change a carbon-bearing precursor's growth hundreds of times, and decide whether there is any. A full layer can jam, since a step's products need their whole size in it, which can give a false lack of growth. Growth can be very sensitive to those sizes: making one residue 7% smaller cut one cycle's a hundredfold, and giving fragments that differ only in H their own sizes, in place of one, moved some onsets by over 200 K, in several functionals alike. Growth counts as the film's where it's near its composition, the precursor doesn't go on depositing with its residues, and no one foreign solid stays favoured, with over one atom a nm² of its foreign elements on the face, through all the doses (in unlimited growth, the precursor's) of the last cycle, or of most of the last ones where they swing. One usually is after some dose, so a real film may be impure. Growth doesn't count as self-limited where a longer dose of the precursor, or of a co-reactant with Al or Zn, was found to raise the deposit steeply, to several layers. All four functionals put every checked deposition from a halide, a carbonyl or RuO4 too far uphill, by about half of its enthalpy's mean size, so a lack of growth, or etching, may be false even where they agree. This model missed our pass mark against published processes (70% of each outcome right, and temperatures within 50 K, better than guessing their median and 75% in order). So did an earlier version, whose cases guided its changes. It ran at its own doses, on flat faces, and is fitted to no case, but wasn't built blind to any. Growth counted, self-limited or not, at any temperature that the paper tried, unless one foreign solid stayed favoured. The figures are rev-vdW-DF2's. Its new cases are too few for a pass. Of 6 processes that grew the metal, it grew it in 3, but all of those are just old cases with one more dose. In 6 that grew an oxide or a nitride, it grew no metal, but nothing else either. For 7 precursors, its temperatures of decomposition were a mean 219 K from the published ones (42% of the absolute temperature; +162 K with its sign), or 120 K (23%; +40 K) if their carbon can become graphite, against 85 K for guessing their median. Many of the published ones are only upper bounds, and one is disputed. On the old cases, which are no test of the changes, it grew the metal in 19 of the 24 that did (RPBE in 4, and rev-vdW-DF2 in 2 if every adsorbate crowds every other), and wrongly in 3 of the 11 that didn't. It was off by 78 K (16%; +58 K) in 18 lowest reported temperatures of growth, against 47 K for guessing, and by 267 K (50%; +255 K) in 8 of decomposition, or 126 K (24%; +37 K) with graphite, against 86 K. Temperatures outside 50 to 650 °C count as those ends, and without graphite 9 of the 15 precursors didn't decompose below 650 °C. Most of the processes that grew the metal burn the ligands of Ru, Rh or Ir, and none confirms the model's growth from a chloride, or of a silicide or an aluminide. The model also missed our pass mark on published processes for Co, Cu, Ni, Pt, W and four nitrides, with no silicide or aluminide among them. They were listed beforehand, but the model was then changed after runs on closely related cycles, and a few weren't calculated. In rev-vdW-DF2 it grew the metal in 13 of 15 that did (7 if every adsorbate crowds every other, and 4 in RPBE), though two of those were only a Cu precursor's own decomposition. The count stayed at 13 until more of nitrogen's steps were added, which made it 14, but that came after these results had been seen, so the gain is no test. It grew the metal in just 2 of 12 more that had been set aside as poorer tests. It grew a conducting nitride in 2 of 10 that did, and only from 450 °C. Of 28 that gave an oxide, another nitride or nothing, it wrongly grew the conductor in 11 (4 with that crowding), and nothing in 14. With O₂ or O₃ as the only co-reactant, all 12 processes of Co, Cu, Ni and W really gave oxides, but it gave the metal in 7. It was off by a mean 122 K (23% of the absolute temperature; +89 K with its sign) in 11 lowest reported temperatures of growth, most of all on the nitrides, against 79 K for guessing their median. In 11 temperatures of decomposition, many only bounds and none on Cu or Ni, it was off by 264 K (51%; +264 K), or 135 K (26%; +84 K) with graphite, against 66 K. Those figures count as 650 °C the 2 that didn't grow below that, and the 7 that didn't decompose (1 with graphite)."], "members": [{"member": "Ru(C6H6)(chd)", "note": "No temperature can be given in RPBE. With shared crowding, 598 K. The precursor's carbon has no sink in the model's main runs, so any that stays shuts the face, and limits the growth by assumption. A lack of deposition by the precursor alone, or a window's upper end, is therefore no sign that it's stable. In the other limit, if its carbon can also become graphite with no barrier, which may be too easy, the precursor alone first goes on depositing at 250 °C in rev-vdW-DF2. Only bare C atoms and chains become graphite, so any other fragments can jam the face, and delay that by over 100 K.", "rev-vdW-DF2": 523.0, "optB88-vdW": 573.0}, {"member": "Ru(CO)5", "note": "Perhaps lower in RPBE. Any metal from the precursor by itself grows at this compound face's rates, though it would soon cover the face, so such growth may be false. The precursor's carbon has no sink in the model's main runs, so any that stays shuts the face, and limits the growth by assumption. A lack of deposition by the precursor alone, or a window's upper end, is therefore no sign that it's stable. In the other limit, if its carbon can also become graphite with no barrier, which may be too easy, the precursor alone first goes on depositing at 125 °C in rev-vdW-DF2. Only bare C atoms and chains become graphite, so any other fragments can jam the face, and delay that by over 100 K.", "rev-vdW-DF2": 398.0, "r²SCAN+rVV10": 423.0, "optB88-vdW": 373.0, "RPBE": 323.0}, {"member": "Ru(EtCp)2", "note": "No temperature can be given in RPBE. The precursor's carbon has no sink in the model's main runs, so any that stays shuts the face, and limits the growth by assumption. A lack of deposition by the precursor alone, or a window's upper end, is therefore no sign that it's stable. In the other limit, if its carbon can also become graphite with no barrier, which may be too easy, the precursor alone first goes on depositing at 225 °C in rev-vdW-DF2. Only bare C atoms and chains become graphite, so any other fragments can jam the face, and delay that by over 100 K.", "rev-vdW-DF2": 498.0, "r²SCAN+rVV10": 573.0, "optB88-vdW": 498.0}, {"member": "Ru(Me-amd)2(CO)2", "note": "No temperature can be given in RPBE. As the precursor lands, a ligand already lets go of much of its hold on the metal, so its binding includes that, and its first barriers aren't those of the whole molecule. Whether a search finds such a form is partly chance, and can make similar precursors' binding differ by over 2 eV. The precursor's carbon has no sink in the model's main runs, so any that stays shuts the face, and limits the growth by assumption. A lack of deposition by the precursor alone, or a window's upper end, is therefore no sign that it's stable. In the other limit, if its carbon can also become graphite with no barrier, which may be too easy, the precursor alone first goes on depositing at 200 °C in rev-vdW-DF2. Only bare C atoms and chains become graphite, so any other fragments can jam the face, and delay that by over 100 K.", "r²SCAN+rVV10": 498.0}, {"member": "Ru(acac)2(CO)2", "note": "No temperature can be given in RPBE. With shared crowding, 698 K. The precursor's carbon has no sink in the model's main runs, so any that stays shuts the face, and limits the growth by assumption. A lack of deposition by the precursor alone, or a window's upper end, is therefore no sign that it's stable. In the other limit, if its carbon can also become graphite with no barrier, which may be too easy, the precursor alone first goes on depositing at 450 °C in rev-vdW-DF2. Only bare C atoms and chains become graphite, so any other fragments can jam the face, and delay that by over 100 K.", "rev-vdW-DF2": 723.0, "r²SCAN+rVV10": 773.0, "optB88-vdW": 773.0}, {"member": "Ru(acac)3", "note": "No temperature can be given in RPBE. With shared crowding, 698 K. As the precursor lands, a ligand already lets go of much of its hold on the metal, so its binding includes that, and its first barriers aren't those of the whole molecule. Whether a search finds such a form is partly chance, and can make similar precursors' binding differ by over 2 eV. The precursor's carbon has no sink in the model's main runs, so any that stays shuts the face, and limits the growth by assumption. A lack of deposition by the precursor alone, or a window's upper end, is therefore no sign that it's stable. In the other limit, if its carbon can also become graphite with no barrier, which may be too easy, the precursor alone first goes on depositing at 500 °C in rev-vdW-DF2. Only bare C atoms and chains become graphite, so any other fragments can jam the face, and delay that by over 100 K.", "rev-vdW-DF2": 773.0, "r²SCAN+rVV10": 748.0, "optB88-vdW": 798.0}, {"member": "Ru(chd)(CO)3", "note": "Any metal from the precursor by itself grows at this compound face's rates, though it would soon cover the face, so such growth may be false. The precursor's carbon has no sink in the model's main runs, so any that stays shuts the face, and limits the growth by assumption. A lack of deposition by the precursor alone, or a window's upper end, is therefore no sign that it's stable. In the other limit, if its carbon can also become graphite with no barrier, which may be too easy, the precursor alone first goes on depositing at 175 °C in rev-vdW-DF2. Only bare C atoms and chains become graphite, so any other fragments can jam the face, and delay that by over 100 K.", "rev-vdW-DF2": 448.0, "optB88-vdW": 423.0, "RPBE": 448.0}, {"member": "Ru(dmbd)(CO)3", "note": "The precursor's carbon has no sink in the model's main runs, so any that stays shuts the face, and limits the growth by assumption. A lack of deposition by the precursor alone, or a window's upper end, is therefore no sign that it's stable. In the other limit, if its carbon can also become graphite with no barrier, which may be too easy, the precursor alone first goes on depositing at 175 °C in rev-vdW-DF2. Only bare C atoms and chains become graphite, so any other fragments can jam the face, and delay that by over 100 K.", "rev-vdW-DF2": 448.0, "optB88-vdW": 448.0, "RPBE": 523.0}, {"member": "Ru(tmm)(CO)3", "note": "With shared crowding, 448 K. The precursor's carbon has no sink in the model's main runs, so any that stays shuts the face, and limits the growth by assumption. A lack of deposition by the precursor alone, or a window's upper end, is therefore no sign that it's stable. In the other limit, if its carbon can also become graphite with no barrier, which may be too easy, the precursor alone first goes on depositing at 150 °C in rev-vdW-DF2. Only bare C atoms and chains become graphite, so any other fragments can jam the face, and delay that by over 100 K.", "rev-vdW-DF2": 423.0, "r²SCAN+rVV10": 423.0, "optB88-vdW": 423.0, "RPBE": 423.0}, {"member": "Ru3(CO)12", "note": "Perhaps lower in RPBE. Any metal from the precursor by itself grows at this compound face's rates, though it would soon cover the face, so such growth may be false. The precursor's carbon has no sink in the model's main runs, so any that stays shuts the face, and limits the growth by assumption. A lack of deposition by the precursor alone, or a window's upper end, is therefore no sign that it's stable. In the other limit, if its carbon can also become graphite with no barrier, which may be too easy, the precursor alone first goes on depositing at 150 °C in rev-vdW-DF2. Only bare C atoms and chains become graphite, so any other fragments can jam the face, and delay that by over 100 K.", "rev-vdW-DF2": 423.0, "optB88-vdW": 398.0, "RPBE": 323.0}, {"member": "RuCp2", "note": "No temperature can be given in RPBE. The precursor's carbon has no sink in the model's main runs, so any that stays shuts the face, and limits the growth by assumption. A lack of deposition by the precursor alone, or a window's upper end, is therefore no sign that it's stable. In the other limit, if its carbon can also become graphite with no barrier, which may be too easy, the precursor alone first goes on depositing at 250 °C in rev-vdW-DF2. Only bare C atoms and chains become graphite, so any other fragments can jam the face, and delay that by over 100 K.", "rev-vdW-DF2": 523.0, "r²SCAN+rVV10": 548.0, "optB88-vdW": 548.0}, {"member": "[RuCl2(CO)3]2", "note": "Any metal from the precursor by itself grows at this compound face's rates, though it would soon cover the face, so such growth may be false. The precursor's carbon has no sink in the model's main runs, so any that stays shuts the face, and limits the growth by assumption. A lack of deposition by the precursor alone, or a window's upper end, is therefore no sign that it's stable. In the other limit, if its carbon can also become graphite with no barrier, which may be too easy, the precursor alone first goes on depositing at 300 °C in rev-vdW-DF2. Only bare C atoms and chains become graphite, so any other fragments can jam the face, and delay that by over 100 K. RuCl3 (which is assumed to be as volatile as RuI3) leaves as fast as its vapour pressure in the model allows at 425 to 525 °C in rev-vdW-DF2; 375 to 625 °C in r²SCAN+rVV10; 425 to 500 °C in optB88-vdW. That rate is an upper bound, and the pressure can be several powers of ten off, so any etching, onset or end of growth there is unsure.", "rev-vdW-DF2": 573.0, "r²SCAN+rVV10": 648.0, "optB88-vdW": 598.0, "RPBE": 523.0}]}, {"quantity": "the width of the film's window of self-limited growth up to 400 °C, in K (25 for each temperature in it)", "methods_and_checks": ["Our own mean-field simulations of thermal ALD on one face of the film, every 25 °C from 50 to 650 °C, with rate constants from plane-wave DFT: rev-vdW-DF2's structures and vibrations, and each functional's single points. Doses are 10 Pa of the precursor for 2 s and 100 Pa of each co-reactant for 10 s. optB88-vdW is close kin to rev-vdW-DF2, and RPBE has no dispersion, which can give a molecule a false barrier to landing. The model has only the film's own surface and buries free carbon only where a quantity says so, so it can miss the decomposition that ends a real window. It assumes that by-products never return, so that an uphill cycle can run, that a dose of Si or B limits itself, and that just one layer of a compound film can react in a cycle, and mixes freely. It also assumes that H and a co-reactant's own species don't crowd the precursor's, though in DFT's layers they do. Many windows rest on that, so a note gives rev-vdW-DF2's value with shared crowding where it differs. Each cycle has its own list of steps, whose choice can change a carbon-bearing precursor's growth hundreds of times, and decide whether there is any. A full layer can jam, since a step's products need their whole size in it, which can give a false lack of growth. Growth can be very sensitive to those sizes: making one residue 7% smaller cut one cycle's a hundredfold, and giving fragments that differ only in H their own sizes, in place of one, moved some onsets by over 200 K, in several functionals alike. Growth counts as the film's where it's near its composition, the precursor doesn't go on depositing with its residues, and no one foreign solid stays favoured, with over one atom a nm² of its foreign elements on the face, through all the doses (in unlimited growth, the precursor's) of the last cycle, or of most of the last ones where they swing. One usually is after some dose, so a real film may be impure. Growth doesn't count as self-limited where a longer dose of the precursor, or of a co-reactant with Al or Zn, was found to raise the deposit steeply, to several layers. All four functionals put every checked deposition from a halide, a carbonyl or RuO4 too far uphill, by about half of its enthalpy's mean size, so a lack of growth, or etching, may be false even where they agree. This model missed our pass mark against published processes (70% of each outcome right, and temperatures within 50 K, better than guessing their median and 75% in order). So did an earlier version, whose cases guided its changes. It ran at its own doses, on flat faces, and is fitted to no case, but wasn't built blind to any. Growth counted, self-limited or not, at any temperature that the paper tried, unless one foreign solid stayed favoured. The figures are rev-vdW-DF2's. Its new cases are too few for a pass. Of 6 processes that grew the metal, it grew it in 3, but all of those are just old cases with one more dose. In 6 that grew an oxide or a nitride, it grew no metal, but nothing else either. For 7 precursors, its temperatures of decomposition were a mean 219 K from the published ones (42% of the absolute temperature; +162 K with its sign), or 120 K (23%; +40 K) if their carbon can become graphite, against 85 K for guessing their median. Many of the published ones are only upper bounds, and one is disputed. On the old cases, which are no test of the changes, it grew the metal in 19 of the 24 that did (RPBE in 4, and rev-vdW-DF2 in 2 if every adsorbate crowds every other), and wrongly in 3 of the 11 that didn't. It was off by 78 K (16%; +58 K) in 18 lowest reported temperatures of growth, against 47 K for guessing, and by 267 K (50%; +255 K) in 8 of decomposition, or 126 K (24%; +37 K) with graphite, against 86 K. Temperatures outside 50 to 650 °C count as those ends, and without graphite 9 of the 15 precursors didn't decompose below 650 °C. Most of the processes that grew the metal burn the ligands of Ru, Rh or Ir, and none confirms the model's growth from a chloride, or of a silicide or an aluminide. The model also missed our pass mark on published processes for Co, Cu, Ni, Pt, W and four nitrides, with no silicide or aluminide among them. They were listed beforehand, but the model was then changed after runs on closely related cycles, and a few weren't calculated. In rev-vdW-DF2 it grew the metal in 13 of 15 that did (7 if every adsorbate crowds every other, and 4 in RPBE), though two of those were only a Cu precursor's own decomposition. The count stayed at 13 until more of nitrogen's steps were added, which made it 14, but that came after these results had been seen, so the gain is no test. It grew the metal in just 2 of 12 more that had been set aside as poorer tests. It grew a conducting nitride in 2 of 10 that did, and only from 450 °C. Of 28 that gave an oxide, another nitride or nothing, it wrongly grew the conductor in 11 (4 with that crowding), and nothing in 14. With O₂ or O₃ as the only co-reactant, all 12 processes of Co, Cu, Ni and W really gave oxides, but it gave the metal in 7. It was off by a mean 122 K (23% of the absolute temperature; +89 K with its sign) in 11 lowest reported temperatures of growth, most of all on the nitrides, against 79 K for guessing their median. In 11 temperatures of decomposition, many only bounds and none on Cu or Ni, it was off by 264 K (51%; +264 K), or 135 K (26%; +84 K) with graphite, against 66 K. Those figures count as 650 °C the 2 that didn't grow below that, and the 7 that didn't decompose (1 with graphite)."], "members": [{"member": "Ru(C6H6)(chd)", "note": "The precursor's carbon has no sink in the model's main runs, so any that stays shuts the face, and limits the growth by assumption. A lack of deposition by the precursor alone, or a window's upper end, is therefore no sign that it's stable. In the other limit, if its carbon can also become graphite with no barrier, which may be too easy, the precursor alone first goes on depositing at 250 °C in rev-vdW-DF2. Only bare C atoms and chains become graphite, so any other fragments can jam the face, and delay that by over 100 K. At 325 °C in optB88-vdW, where no growth is given, Ru starts to deposit within 200 more cycles, though perhaps not as the pure film. A functional was run so long at one temperature at most, so growth may start late at others too. At 350 °C in optB88-vdW the cycles don't settle, but swing, and their mean is given. Such swings need the model's uniform layer, and may not be real.", "rev-vdW-DF2": 0.0, "r²SCAN+rVV10": 0.0, "optB88-vdW": 0.0, "RPBE": 0.0}, {"member": "Ru(CO)5", "note": "Any metal from the precursor by itself grows at this compound face's rates, though it would soon cover the face, so such growth may be false. The precursor's carbon has no sink in the model's main runs, so any that stays shuts the face, and limits the growth by assumption. A lack of deposition by the precursor alone, or a window's upper end, is therefore no sign that it's stable. In the other limit, if its carbon can also become graphite with no barrier, which may be too easy, the precursor alone first goes on depositing at 125 °C in rev-vdW-DF2. Only bare C atoms and chains become graphite, so any other fragments can jam the face, and delay that by over 100 K. At 225 and 275 °C in RPBE the cycles don't settle, but swing, and their mean is given. Such swings need the model's uniform layer, and may not be real.", "rev-vdW-DF2": 0.0, "r²SCAN+rVV10": 0.0, "optB88-vdW": 0.0, "RPBE": 0.0}, {"member": "Ru(EtCp)2", "note": "The precursor's carbon has no sink in the model's main runs, so any that stays shuts the face, and limits the growth by assumption. A lack of deposition by the precursor alone, or a window's upper end, is therefore no sign that it's stable. In the other limit, if its carbon can also become graphite with no barrier, which may be too easy, the precursor alone first goes on depositing at 225 °C in rev-vdW-DF2. Only bare C atoms and chains become graphite, so any other fragments can jam the face, and delay that by over 100 K. ", "rev-vdW-DF2": 0.0, "r²SCAN+rVV10": 0.0, "optB88-vdW": 0.0, "RPBE": 0.0}, {"member": "Ru(Me-amd)2(CO)2", "note": "With shared crowding, 125 K. As the precursor lands, a ligand already lets go of much of its hold on the metal, so its binding includes that, and its first barriers aren't those of the whole molecule. Whether a search finds such a form is partly chance, and can make similar precursors' binding differ by over 2 eV. The precursor's carbon has no sink in the model's main runs, so any that stays shuts the face, and limits the growth by assumption. A lack of deposition by the precursor alone, or a window's upper end, is therefore no sign that it's stable. In the other limit, if its carbon can also become graphite with no barrier, which may be too easy, the precursor alone first goes on depositing at 200 °C in rev-vdW-DF2. Only bare C atoms and chains become graphite, so any other fragments can jam the face, and delay that by over 100 K. In rev-vdW-DF2 at 350 to 375 °C a dose converts or removes nearly all of the main solid in the one layer within reach, so with a deeper reach it might go on.", "rev-vdW-DF2": 0.0, "r²SCAN+rVV10": 0.0, "optB88-vdW": 0.0, "RPBE": 0.0}, {"member": "Ru(acac)2(CO)2", "note": "With shared crowding, 25 K. The precursor's carbon has no sink in the model's main runs, so any that stays shuts the face, and limits the growth by assumption. A lack of deposition by the precursor alone, or a window's upper end, is therefore no sign that it's stable. In the other limit, if its carbon can also become graphite with no barrier, which may be too easy, the precursor alone first goes on depositing at 450 °C in rev-vdW-DF2. Only bare C atoms and chains become graphite, so any other fragments can jam the face, and delay that by over 100 K. At 300 to 325 °C in rev-vdW-DF2 the cycles don't settle, but swing, and their mean is given. Such swings need the model's uniform layer, and may not be real.", "rev-vdW-DF2": 0.0, "r²SCAN+rVV10": 0.0, "optB88-vdW": 0.0, "RPBE": 0.0}, {"member": "Ru(acac)3", "note": "With shared crowding, 25 K. As the precursor lands, a ligand already lets go of much of its hold on the metal, so its binding includes that, and its first barriers aren't those of the whole molecule. Whether a search finds such a form is partly chance, and can make similar precursors' binding differ by over 2 eV. The precursor's carbon has no sink in the model's main runs, so any that stays shuts the face, and limits the growth by assumption. A lack of deposition by the precursor alone, or a window's upper end, is therefore no sign that it's stable. In the other limit, if its carbon can also become graphite with no barrier, which may be too easy, the precursor alone first goes on depositing at 500 °C in rev-vdW-DF2. Only bare C atoms and chains become graphite, so any other fragments can jam the face, and delay that by over 100 K. At 275 to 300 °C in rev-vdW-DF2; 300 °C in r²SCAN+rVV10; 275 to 300 °C in optB88-vdW the cycles don't settle, but swing, and their mean is given. Such swings need the model's uniform layer, and may not be real.", "rev-vdW-DF2": 0.0, "r²SCAN+rVV10": 0.0, "optB88-vdW": 0.0, "RPBE": 0.0}, {"member": "Ru(chd)(CO)3", "note": "Any metal from the precursor by itself grows at this compound face's rates, though it would soon cover the face, so such growth may be false. The precursor's carbon has no sink in the model's main runs, so any that stays shuts the face, and limits the growth by assumption. A lack of deposition by the precursor alone, or a window's upper end, is therefore no sign that it's stable. In the other limit, if its carbon can also become graphite with no barrier, which may be too easy, the precursor alone first goes on depositing at 175 °C in rev-vdW-DF2. Only bare C atoms and chains become graphite, so any other fragments can jam the face, and delay that by over 100 K. At 325 °C in optB88-vdW, where no growth is given, Ru starts to deposit within 200 more cycles, though perhaps not as the pure film. A functional was run so long at one temperature at most, so growth may start late at others too. At 350 and 400 °C in rev-vdW-DF2; 350 °C in r²SCAN+rVV10; 350 to 375 °C in optB88-vdW the cycles don't settle, but swing, and their mean is given. Such swings need the model's uniform layer, and may not be real.", "rev-vdW-DF2": 0.0, "r²SCAN+rVV10": 0.0, "optB88-vdW": 0.0, "RPBE": 0.0}, {"member": "Ru(dmbd)(CO)3", "note": "The precursor's carbon has no sink in the model's main runs, so any that stays shuts the face, and limits the growth by assumption. A lack of deposition by the precursor alone, or a window's upper end, is therefore no sign that it's stable. In the other limit, if its carbon can also become graphite with no barrier, which may be too easy, the precursor alone first goes on depositing at 175 °C in rev-vdW-DF2. Only bare C atoms and chains become graphite, so any other fragments can jam the face, and delay that by over 100 K.", "rev-vdW-DF2": 0.0, "r²SCAN+rVV10": 0.0, "optB88-vdW": 0.0, "RPBE": 0.0}, {"member": "Ru(tmm)(CO)3", "note": "With shared crowding, 0 K. The precursor's own deposition leaves 0 K of rev-vdW-DF2's window if its carbon can also become graphite with no barrier. At 400 °C rev-vdW-DF2 favours solid C after Ru(tmm)(CO)3, by 1.08 eV an atom; and C after Al(CH3)2Cl, by 2.28 eV an atom. The model keeps such atoms on top, for another dose to remove, so a real film may be less pure, or that solid. The precursor's carbon has no sink in the model's main runs, so any that stays shuts the face, and limits the growth by assumption. A lack of deposition by the precursor alone, or a window's upper end, is therefore no sign that it's stable. In the other limit, if its carbon can also become graphite with no barrier, which may be too easy, the precursor alone first goes on depositing at 150 °C in rev-vdW-DF2. Only bare C atoms and chains become graphite, so any other fragments can jam the face, and delay that by over 100 K. In rev-vdW-DF2 at 250 and 300 to 350 °C a dose converts or removes nearly all of the main solid in the one layer within reach, so with a deeper reach it might go on.", "rev-vdW-DF2": 50.0, "r²SCAN+rVV10": 75.0, "optB88-vdW": 75.0, "RPBE": 0.0}, {"member": "Ru3(CO)12", "note": "Any metal from the precursor by itself grows at this compound face's rates, though it would soon cover the face, so such growth may be false. The precursor's carbon has no sink in the model's main runs, so any that stays shuts the face, and limits the growth by assumption. A lack of deposition by the precursor alone, or a window's upper end, is therefore no sign that it's stable. In the other limit, if its carbon can also become graphite with no barrier, which may be too easy, the precursor alone first goes on depositing at 150 °C in rev-vdW-DF2. Only bare C atoms and chains become graphite, so any other fragments can jam the face, and delay that by over 100 K.", "rev-vdW-DF2": 0.0, "r²SCAN+rVV10": 0.0, "optB88-vdW": 0.0, "RPBE": 0.0}, {"member": "RuCl4", "note": "With shared crowding, 0 K. At 200 °C rev-vdW-DF2 favours solid C after Al(CH3)2Cl, by 1.39 eV an atom; and C after H2, by 0.05 eV an atom. The model keeps such atoms on top, for another dose to remove, so a real film may be less pure, or that solid. Any metal from the precursor by itself grows at this compound face's rates, though it would soon cover the face, so such growth may be false. RuCl3 (which is assumed to be as volatile as RuI3) leaves as fast as its vapour pressure in the model allows at 400 to 600 °C in rev-vdW-DF2; 350 to 600 °C in r²SCAN+rVV10; 425 to 650 °C in optB88-vdW. That rate is an upper bound, and the pressure can be several powers of ten off, so any etching, onset or end of growth there is unsure. Each functional takes free RuCl4 at its own lowest spin, with 0 unpaired electrons in rev-vdW-DF2, but 4 in r²SCAN+rVV10. On the face they all began from rev-vdW-DF2's spin, so one that favours another may bind it too weakly, by up to several tenths of an eV. At 125 °C in r²SCAN+rVV10, where no growth is given, Ru starts to deposit within 200 more cycles, though perhaps not as the pure film. A functional was run so long at one temperature at most, so growth may start late at others too. At 100 °C in rev-vdW-DF2; 50 °C in RPBE the cycles don't settle, but swing, and their mean is given. Such swings need the model's uniform layer, and may not be real. In rev-vdW-DF2 at 150 to 400 °C a dose converts or removes nearly all of the main solid in the one layer within reach, so with a deeper reach it might go on.", "rev-vdW-DF2": 50.0, "r²SCAN+rVV10": 50.0, "optB88-vdW": 50.0, "RPBE": 0.0}, {"member": "RuCp2", "note": "With shared crowding, 0 K. The precursor's own deposition leaves 0 K of rev-vdW-DF2's window if its carbon can also become graphite with no barrier. At 400 °C rev-vdW-DF2 favours solid C after RuCp2, by 0.95 eV an atom; and C after Al(CH3)2Cl, by 1.70 eV an atom. The model keeps such atoms on top, for another dose to remove, so a real film may be less pure, or that solid. The precursor's carbon has no sink in the model's main runs, so any that stays shuts the face, and limits the growth by assumption. A lack of deposition by the precursor alone, or a window's upper end, is therefore no sign that it's stable. In the other limit, if its carbon can also become graphite with no barrier, which may be too easy, the precursor alone first goes on depositing at 250 °C in rev-vdW-DF2. Only bare C atoms and chains become graphite, so any other fragments can jam the face, and delay that by over 100 K. In rev-vdW-DF2 at 400 °C more of the metal goes into Ru2Al3 than into RuAl. It counts as the film because the whole deposit is within 9 at.% of its composition. In rev-vdW-DF2 at 300 to 400 °C a dose converts or removes nearly all of the main solid in the one layer within reach, so with a deeper reach it might go on.", "rev-vdW-DF2": 25.0, "r²SCAN+rVV10": 100.0, "optB88-vdW": 0.0, "RPBE": 0.0}, {"member": "RuF5", "note": "No calculated solid limits how fast AlHF2 can leave, so that volatility is assumed. AlClF2 or AlF or AlF3 or RuF4 (which is assumed to be as volatile as RhF4) leaves as fast as its vapour pressure in the model allows at 100 to 125 and 275 to 500 °C in rev-vdW-DF2; 175 to 200, 325 to 350 and 425 to 650 °C in r²SCAN+rVV10; 150 to 175, 275 to 350 and 425 to 550 °C in optB88-vdW; 150 to 175 °C in RPBE. That rate is an upper bound, and the pressure can be several powers of ten off, so any etching, onset or end of growth there is unsure. At 225 to 300 °C in rev-vdW-DF2; 375 to 400 °C in r²SCAN+rVV10; 250 to 300 and 375 to 400 °C in optB88-vdW the cycles don't settle, but swing, and their mean is given. Such swings need the model's uniform layer, and may not be real. In rev-vdW-DF2 at 225 to 400 °C a dose converts or removes nearly all of the main solid in the one layer within reach, so with a deeper reach it might go on.", "rev-vdW-DF2": 0.0, "r²SCAN+rVV10": 50.0, "optB88-vdW": 0.0, "RPBE": 0.0}, {"member": "RuH2(PF3)4", "note": "Any metal from the precursor by itself grows at this compound face's rates, though it would soon cover the face, so such growth may be false. Growth counts as self-limited at 525 to 650 °C in rev-vdW-DF2; 575 to 600 °C in r²SCAN+rVV10; 650 °C in optB88-vdW, though it's unlimited at a lower temperature. Only thresholds tell the two apart, so it may still rise in step with the dose.", "rev-vdW-DF2": 0.0, "r²SCAN+rVV10": 0.0, "optB88-vdW": 0.0, "RPBE": 0.0}, {"member": "RuO4", "note": "RuO3 leaves as fast as its vapour pressure in the model allows at 425 to 450 °C in rev-vdW-DF2; 625 to 650 °C in r²SCAN+rVV10; 450 to 475 and 525 °C in optB88-vdW. That rate is an upper bound, and the pressure can be several powers of ten off, so any etching, onset or end of growth there is unsure. At 275, 400 and 500 °C in rev-vdW-DF2; 300 to 325 °C in r²SCAN+rVV10; 600 °C in optB88-vdW the cycles don't settle, but swing, and their mean is given. Such swings need the model's uniform layer, and may not be real. In rev-vdW-DF2 at 275 to 400 °C a dose converts or removes nearly all of the main solid in the one layer within reach, so with a deeper reach it might go on. Near or below the simulated amounts of O*, DFT's layers rebuild the face or react, so their saturation is unsure, and a real face may go on reacting.", "rev-vdW-DF2": 0.0, "r²SCAN+rVV10": 0.0, "optB88-vdW": 0.0, "RPBE": 0.0}, {"member": "[RuCl2(CO)3]2", "note": "Any metal from the precursor by itself grows at this compound face's rates, though it would soon cover the face, so such growth may be false. The precursor's carbon has no sink in the model's main runs, so any that stays shuts the face, and limits the growth by assumption. A lack of deposition by the precursor alone, or a window's upper end, is therefore no sign that it's stable. In the other limit, if its carbon can also become graphite with no barrier, which may be too easy, the precursor alone first goes on depositing at 300 °C in rev-vdW-DF2. Only bare C atoms and chains become graphite, so any other fragments can jam the face, and delay that by over 100 K. RuCl3 (which is assumed to be as volatile as RuI3) leaves as fast as its vapour pressure in the model allows at 425 to 525 °C in rev-vdW-DF2; 375 to 625 °C in r²SCAN+rVV10; 425 to 500 °C in optB88-vdW. That rate is an upper bound, and the pressure can be several powers of ten off, so any etching, onset or end of growth there is unsure. In rev-vdW-DF2 at 175 to 400 °C a dose converts or removes nearly all of the main solid in the one layer within reach, so with a deeper reach it might go on.", "rev-vdW-DF2": 0.0, "r²SCAN+rVV10": 25.0, "optB88-vdW": 0.0, "RPBE": 0.0}], "agreement": {"margin": 25.0, "all methods but RPBE": {"on_each_member's_sign": {"agree": 2, "disagree": 0, "too_close_to_tell": 14}, "on_each_pair's_order": {"agree": 23, "disagree": 1, "too_close_to_tell": 96}}, "all methods": {"on_each_member's_sign": {"agree": 0, "disagree": 0, "too_close_to_tell": 16}, "on_each_pair's_order": {"agree": 0, "disagree": 1, "too_close_to_tell": 119}}, "r²SCAN+rVV10 against rev-vdW-DF2": {"on_each_member's_sign": {"agree": 2, "disagree": 0, "too_close_to_tell": 14}, "on_each_pair's_order": {"agree": 23, "disagree": 0, "too_close_to_tell": 97}, "mean_difference": 10.9, "mean_absolute_difference_as_percent_of_the_mean_size": null, "mean_absolute_difference_in_changes_between_members_as_percent_of_their_mean_size": null}, "optB88-vdW against rev-vdW-DF2": {"on_each_member's_sign": {"agree": 2, "disagree": 0, "too_close_to_tell": 14}, "on_each_pair's_order": {"agree": 26, "disagree": 0, "too_close_to_tell": 94}, "mean_difference": 0.0, "mean_absolute_difference_as_percent_of_the_mean_size": null, "mean_absolute_difference_in_changes_between_members_as_percent_of_their_mean_size": null}, "RPBE against rev-vdW-DF2": {"on_each_member's_sign": {"agree": 0, "disagree": 0, "too_close_to_tell": 16}, "on_each_pair's_order": {"agree": 0, "disagree": 0, "too_close_to_tell": 120}, "mean_difference": -7.81, "mean_absolute_difference_as_percent_of_the_mean_size": null, "mean_absolute_difference_in_changes_between_members_as_percent_of_their_mean_size": null}}}]}